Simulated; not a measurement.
{"reaction": "Pt(CH3)2(cod) + NH3 → PtH(CH3)2(NH2)(cod)", "what": "Oxidative addition in the gas: the metal inserts into the N–H bond of NH3.", "abbreviations": {"cod": "1,5-cyclooctadiene, C8H12"}, "about": "One reaction of two uncharged molecules in the gas. The first is a precursor for atomic layer or chemical vapour deposition, a fragment of one or the product of its earlier exchanges, and the other a co-reactant, etchant, by-product or radical that it may meet. Such reactions run where doses overlap, and are only analogues of those on a surface. The reaction was listed by rule, so the same pair may react faster in another way, and its molecules may never have been made. Each is taken as a monomer, though some, such as BH3 and many of Al's, dimerise. Formulas show which atoms are joined, and no multiple bonds.", "method": {"program": "PySCF 2.15.1, in Gaussian basis sets with density fitting. Elements beyond Kr have scalar-relativistic core potentials, and lighter ones no relativity.", "search": "The learned potential OrbMol-v2 searched each molecule's shapes, conformers and spins. It sought the path from random guesses with the bonds half made, and by drawing the free molecules together, and followed each saddle down on both sides. Isomers of one complex are taken to interconvert freely.", "structures": "The lowest few forms of each molecule and the lowest path's saddles were relaxed in ωB97X-D3(BJ), in def2-TZVP with def2-SVP on C and H. So were that path's intermediates, and the reactants' complex and the deepest one where the potential binds them by over 34 kJ/mol, in one whole spin. That functional also gave the harmonic vibrations (by finite differences), the dipoles, the Mayer bond orders and the Hirshfeld charges, whose free atoms are spherical, spin-restricted Hartree–Fock ones.", "energies": "Single points on those structures in def2-TZVPD, with no counterpoise correction. ωB97M-V is the main method, and each molecule has the spin that is lowest in it. Open shells are unrestricted, and so is a singlet saddle, pair's complex or molecule with a partly filled d shell, where ωB97X-D3(BJ) finds that lower. Those states were tested for stability only in that functional, from which the others start. The d⁰ molecules of Cr, Ru and Os were tested too, unless a doubt says otherwise, but are taken as open shells only where all four functionals prefer that by 8 kJ/mol or more, since exact exchange favours it. Other singlet molecules are restricted and untested. r²SCAN has no exact exchange, and usually puts barriers too low. Spin–orbit coupling is left out, but for the levels of free O, OH and halogen atoms, which are from separate first-order PBE0 runs in our DFT code.", "thermal_terms": "Ideal gases at 1 bar, of rigid rotors with unscaled harmonic vibrations, each in one conformer. The entropy of modes under about 100 cm⁻¹ is damped by Grimme's formula. All the methods share these terms.", "rates": "Transition-state theory from the free reactants over each saddle, with Eckart's tunnelling. That is in series with their meeting, as hard spheres 5 Å across, and with the products' parting, by detailed balance with such a meeting (or for a single product, with its falling apart at kT/h). They're forward rates, in the limit of high pressure, with any complex in a steady state. An error of 10 kJ/mol changes one eightfold at 300 °C. The shared entropies' error can be tenfold too, and isn't in the spread."}, "known_errors": ["Against measurements on small molecules, ωB97M-V missed three of our five marks. Its reaction enthalpies are off by 7 kJ/mol on average (8%) in 27 cases with no transition metal, which passed, and by 20 (24%) in 14 with one, which missed. Its 16 rates of abstraction are off threefold on average, which passed. Its 12 other rates are off twentyfold, and their changes between like cases by 106%, which missed. The worst are its only two of transition metals: Ti(NMe2)4 with NH3 is ten million times too slow, for no known reason, and Fe(CO)4 with H2, which changes spin, 20,000 times too fast. Its 20 activation energies are off by 7 kJ/mol (42%), which missed. In that order CCSD(T), which lacks that Ti case, is off by 6%, 16%, elevenfold, eightfold and 21%. Four more cases have no calculated rate. Nearly all the rates are of silanes and germanes, and none is of Mo, W, Ru, Rh or Ir, nor of an exchange between centres, a silylation, an addition to an oxo or a transfer of O.", "In 47 random cases with a rate, most of them small, a separate search from other random starts gave one over ten times higher in 1 (2%), by 300,000 times, and over ten times lower in 2.", "DFT refines only the potential's lowest saddle for a stage, unless that fails. "], "molecules": {"Pt(CH3)2(cod)": {"spin": "singlet", "charges_e": ["Pt +0.36"], "dipole_D": 3.82, "symmetry_number": 2}, "NH3": {"spin": "singlet", "reacting_bonds": ["N–H 1.01 Å, order 1.00"], "charges_e": ["N -0.33"], "dipole_D": 1.7, "symmetry_number": 3}, "PtH(CH3)2(NH2)(cod)": {"spin": "singlet", "reacting_bonds": ["Pt–N 2.13 Å, order 0.74", "Pt–H 1.59 Å, order 0.80"], "charges_e": ["Pt +0.50"], "dipole_D": 3.29, "symmetry_number": 1}}, "the_parted_bond_in_the_product": "N–H 3.71 Å, order 0.08", "reaction_enthalpy_at_298_K_kJ_mol": {"ωB97M-V": 127.1, "PW6B95-D3(BJ)": 136.4, "PBE0-D3(BJ)": 131.9, "r²SCAN-D4": 117.3, "range": "19.1 kJ/mol, 15% of their mean size", "signs": "agree"}, "of_which_zero_point_kJ_mol": 7.6, "reaction_entropy_at_298_K_J_mol_K": -150.8, "ωB97M-V_reaction_free_energy_at_1_bar_kJ_mol": {"100 °C": 183.6, "200 °C": 198.8, "300 °C": 213.9, "400 °C": 228.9}, "paths": [{"whole_spin": "singlet", "tries": 160, "path": "The lowest found. A lower one may exist.", "stages": [{"saddle_between": "the reactants' complex and the product, by descents on the potential, whose saddle is like this one", "imaginary_mode_cm-1": "1051i", "enthalpy_over_the_free_reactants_at_298_K_kJ_mol": {"ωB97M-V": 198.0, "PW6B95-D3(BJ)": 200.5, "PBE0-D3(BJ)": 200.1, "r²SCAN-D4": 188.4, "range": "12.1 kJ/mol, 6% of their mean size", "signs": "agree"}, "of_which_zero_point_kJ_mol": -0.1, "entropy_at_298_K_J_mol_K": -149.7, "parting": ["N–H 1.60 Å, order 0.31"], "forming": ["Pt–N 2.13 Å, order 0.54", "Pt–H 1.57 Å, order 0.70"], "charge_on_the_first_reactants_atoms_e": 0.13, "structure_Å": "Pt 0.00 0.00 0.00; C 1.12 -0.64 -1.60; H 1.46 0.24 -2.17; H 0.50 -1.26 -2.26; H 1.99 -1.23 -1.29; C -0.39 -2.05 0.18; H 0.48 -2.63 -0.17; H -1.26 -2.37 -0.43; H -0.59 -2.36 1.22; C -1.18 1.35 1.48; H -0.34 1.73 2.07; C -1.56 0.05 1.74; H -0.99 -0.48 2.51; C -2.87 -0.60 1.36; H -2.70 -1.68 1.31; H -3.57 -0.46 2.21; C -3.55 -0.12 0.07; H -4.08 0.82 0.24; H -4.33 -0.86 -0.19; C -2.63 0.02 -1.12; H -2.52 -0.86 -1.77; C -1.98 1.14 -1.48; H -1.40 1.11 -2.41; C -1.95 2.47 -0.76; H -1.01 2.95 -1.03; H -2.77 3.11 -1.13; C -2.02 2.41 0.78; H -3.06 2.30 1.12; H -1.70 3.39 1.16; N 1.05 1.85 -0.20; H 1.90 1.81 -0.74; H 1.20 2.45 0.60; H 1.37 0.49 0.59"}]}], "rates": {"°C": [100, 200, 300, 400], "log10_rate_constant_cm3_per_molecule_and_s": {"ωB97M-V": [-41.6, -35.7, -31.8, -29.0], "PW6B95-D3(BJ)": [-42.0, -36.0, -32.0, -29.2], "PBE0-D3(BJ)": [-41.9, -35.9, -32.0, -29.2], "r²SCAN-D4": [-40.3, -34.6, -30.9, -28.2], "range": [1.7, 1.4, 1.1, 1.0]}, "ωB97M-V_log10_chance_per_collision": [-32.3, -26.5, -22.6, -19.9], "ωB97M-V_limited_at_300_°C_by": "a saddle", "ωB97M-V_tunnelling_factor_at_the_highest_saddle": [2.2, 1.6, 1.4, 1.3]}, "doubts": ["A single product has to lose its energy in collisions, so at a reactor's low pressure the rate can be far lower, or the product may fall apart in another way.", "Some of these results are doubtful; see the notes after them."], "notes_on_the_results": {"doubts": ["The product's values are for its lowest isomer, whose new ligands are 170° apart. The path may end in a higher isomer that has them side by side, and no way between the two was sought."]}, "run_times": ["search over shapes, conformers and spins, with the learned potential OrbMol-v2, 2 runs (29 to 33 atoms): 180 to 259 s each on 16 vCPUs (AMD EPYC).", "ωB97X-D3(BJ) relaxations and vibrations, and single points in four functionals, in PySCF (29 atoms): 2,460 s on 8 vCPUs (AMD EPYC).", "search over shapes, conformers and spins, with the learned potential OrbMol-v2 (4 atoms): 12 s on 4 vCPUs (AMD EPYC).", "ωB97X-D3(BJ) relaxations and vibrations, and single points in four functionals, in PySCF (4 atoms): 16 s on 4 vCPUs (AMD EPYC).", "ωB97X-D3(BJ) relaxations and vibrations, and single points in four functionals, in PySCF (33 atoms): 3,516 s on 16 vCPUs (AMD EPYC).", "search for a reaction's path, with the learned potential OrbMol-v2, 2 runs (33 atoms): 870 to 1,580 s each on 16 vCPUs (AMD EPYC, Intel Xeon).", "ωB97X-D3(BJ) saddle search and vibrations, and single points in four functionals, in PySCF (33 atoms): 2,743 s on 16 vCPUs (AMD EPYC)."]}